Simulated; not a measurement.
{"film": "amorphous Ga–Zn oxide (Ga:Zn = 1:2)", "defect": "one F in place of an O", "method": "Plane-wave PAW DFT in our DFT code, at the one k-point (¼, ¼, ¼) and at the film's own fixed lattice. r²SCAN found the structures, with the middle of a smooth cutoff at 330 eV in the searches and then at 540 eV. HSE06, DD-PBE0 and HISS are single points at those structures, at 510 eV. DD-PBE0 has 1/ε∞ = 0.302 of exact exchange, by the film's calculated ε∞, and HISS is a double range-separated hybrid. An even number of electrons was relaxed without spin, and then tested for a lower magnetic state in r²SCAN, but not in the hybrids. \"HSE06, relaxed\" is no single point, but has each structure converged again in HSE06. At each charge DFT relaxed starting structures about the site. Where a first round of those gave a form of the wanted sort, with an even number of electrons, a learned potential proposed more. The lowest form of that sort was taken, which needn't be the lowest in the cell. Where hops were searched, it then settled, step by step, into any lower minimum that it reaches with its charge kept, either over less than 0.2 eV or, if that minimum is no hop away, by a way no higher than its lowest hop. The film wasn't annealed about it. At +1 it's the ion F⁻ at the chosen O's site, or within 2.5 Å of it. At −1, r²SCAN searched for a form that traps two further electrons on metals, of which one lies within 4.2 Å of that site or of the ion. Where there is none, or the level (+1/−1) lies over the conduction edge, it's a shallow donor as far as this search shows, and any such trap is at most metastable. Its starts had the ion at or beside its site, so that form and level are for an ion that has had no time to diffuse away. Parting into a neutral vacancy and a distant ion is often lower, and is estimated apart, where both were calculated. That adds the vacancy's formation energy to that of the added ion that is its cell's lowest in r²SCAN, with no interaction or barrier. Charge 0 wasn't searched, since all three traps of one electron that we tested gave it to the band in a larger cell. A hop moves the defect by over 1.5 Å, or changes which anions are bonded to each other. It keeps its charge all the way, and in r²SCAN has a barrier back of at least 0.15 eV. Ways on which the charge leaves for a band weren't aimed at, and don't count. A move of under 2.5 Å counts only if the ion both loses a metal and gains one. Changing places with an O was hardly searched. A hop may only cross the void that it's in, and leaving that can take several times as much, so the lowest doesn't show how mobile it is. Its hops were aimed at places between the film's atoms. Most leave its own site vacant, though an O may move in. Those by way of a second vacancy, which may be far lower, weren't searched. A hop's barrier is r²SCAN's highest saddle over the start, with no zero-point energy or correction for images. Where it has several, those within 0.1 eV of that one were tested too, and some lower ones, as where its prefactor is large. Its rate adds the waiting time over any of them that lengthens the wait by a quarter or more in some method. An untested one may still be the slowest. A rate is along that one way, and counts no time in any minimum but the start. A hop's end may fall further. A single hop may be undone, so these aren't the activation energies of diffusion. Rates are from harmonic transition-state theory with quantum modes and no thermal expansion, times Skodje and Truhlar's tunnelling factor for a parabolic barrier. A prefactor is one saddle's rate divided by exp(−barrier/kT), so it includes the zero-point energy, which the barrier leaves out. Every method's rate has r²SCAN's prefactor, in which any other mode within 15 cm⁻¹ of zero counts as 15. A hop is a site's lowest of its sort in r²SCAN, even where the defect would sooner ionise. A site has no value where none of that sort was converged, and may have none where its search suggests a lower one, so those that have one needn't be typical. Nor has it one in a method in which the hop is shallow, with a filled level at its start or a counted saddle over the conduction edge or within 0.3 eV of it. Of a site's hops that end with the same sort of bonds among anions, only the lowest counts, and none does where a lower way was left unjoined. Two sites that lead to one form and hop count once. Each quantity is over the sites that have it in all the methods shown, if there are at least four, and a method that lacks over a fifth of its sites isn't shown. Any groups are by the metals about the defect's anion at the start.", "film's_making": "The film is modelled by 7 cubic, periodic and stoichiometric cells of 156 atoms, with no surface and no hydrogen of their own. A learned potential cooled each from a melt, at 30 K/ps from 1,900 to 700 K, at no pressure. Most compositions were cooled more slowly, but those like this one then tend to crystallise. 1 more of this film's cells was dropped for beginning to crystallise. r²SCAN relaxed the cells to zero pressure, though a cube keeps a shear stress of about 1 GPa, and aged them: it put a vacancy (neutral, and +2) or a proton at each O, or a hydride beside each metal atom, relaxed, undid that and relaxed again, and kept any form that was over 0.04 eV lower with no O–O or metal–metal bond. A wider search can still find lower ones. A sputtered or ALD film isn't made so, and its structure may differ.", "known_errors": {"hops": "At 14 sites of seven such defects in two compositions, r²SCAN's search was repeated with about twice the starts and paths. Two, of F and Cl in an O's place, found lower starts and hadn't ended. Of the others' 14 lowest barriers, eight stayed within 0.05 eV, and six fell, by 3 to 23%, so a lower hop is often missed. Converged again in cells four times as large, in r²SCAN at the lower cutoff, 13 barriers moved by 0.06 eV (root mean square; 4% of their mean), and one of them by about 20%. Another, which moves 26 atoms, didn't converge there. At the same structures, 94 r²SCAN barriers, none of them O₂'s, differed in VASP by 0.05 eV (root mean square; 4% of their mean), and the oxide ion's by 9%. Against the RPA at the same structures, 131 barriers of F, Cl, N₂ and the oxide ion differed by 8% in r²SCAN, 4% in HSE06, 5% in DD-PBE0 and 14% in HISS (root mean squares, over their mean of 1.3 eV). These defects' prefactors weren't tested, and nor was the harmonic approximation."}, "lab_check": {"hops": "We know of no measured barrier or rate that is surely this defect's, so these values are unchecked."}, "density_g/cm³": 5.14, "sites": "14 in 7 cells, each an O that was chosen at random, apart from its cell's others", "of_which_are_in_a_lower_form_of_their_cell,_to_which_the_defect_led,_and_needn't_be_typical": 1, "sites_at_which_a_hop_was_found,_by_charge": {"+1": 13}, "the barrier of the lowest hop found at charge +1 (F moves to another place), in eV": {"sites": 11, "mean": {"r²SCAN": 1.66, "HSE06": 1.74, "DD-PBE0": 1.77, "HISS": 1.85, "HSE06, relaxed": 1.74}, "standard_deviation": {"r²SCAN": 0.4, "HSE06": 0.43, "DD-PBE0": 0.43, "HISS": 0.47, "HSE06, relaxed": 0.43}, "least": {"r²SCAN": 1.27, "HSE06": 1.28, "DD-PBE0": 1.26, "HISS": 1.26, "HSE06, relaxed": 1.29}, "most": {"r²SCAN": 2.52, "HSE06": 2.61, "DD-PBE0": 2.59, "HISS": 2.59, "HSE06, relaxed": 2.62}, "HSE06's_mean_by_the_metals": {"GaZn": "1.59 at 4 sites", "GaZn2": "1.95 at 4 sites"}, "note": "Those that have it needn't be typical."}, "log10 of the rate per second of the lowest hop found at charge +1 (F moves to another place), at 100 °C": {"sites": 11, "mean": {"r²SCAN": -9.1, "HSE06": -10.1, "DD-PBE0": -10.5, "HISS": -11.6, "HSE06, relaxed": -10.1}, "standard_deviation": {"r²SCAN": 5.2, "HSE06": 5.6, "DD-PBE0": 5.6, "HISS": 5.9, "HSE06, relaxed": 5.6}}, "log10 of the rate per second of the lowest hop found at charge +1 (F moves to another place), at 250 °C": {"sites": 11, "mean": {"r²SCAN": -2.7, "HSE06": -3.4, "DD-PBE0": -3.7, "HISS": -4.5, "HSE06, relaxed": -3.4}, "standard_deviation": {"r²SCAN": 3.7, "HSE06": 4.0, "DD-PBE0": 3.9, "HISS": 4.2, "HSE06, relaxed": 4.0}}, "log10 of the rate per second of the lowest hop found at charge +1 (F moves to another place), at 400 °C": {"sites": 11, "mean": {"r²SCAN": 0.9, "HSE06": 0.3, "DD-PBE0": 0.1, "HISS": -0.5, "HSE06, relaxed": 0.3}, "standard_deviation": {"r²SCAN": 2.8, "HSE06": 3.0, "DD-PBE0": 3.0, "HISS": 3.2, "HSE06, relaxed": 3.0}}}